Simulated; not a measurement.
{"material": "P4₂/mnm MgF₂(101) on C2/c CaAl₄O₇(100)", "family": "junctions of semiconductors and insulators", "design": {"substrate": "CaAl4O7", "film": "MgF2", "fit": 1}, "method": "One abrupt interface between two stoichiometric slabs in vacuum, at 0 K, with the film strained to the substrate. Indices are on the axes of each space group's standard setting. Each crystal was relaxed beforehand in r²SCAN+rVV10 in VASP. The learned potential PET-MAD ranked its faces and endings, and with D3 chose the arrangement, and but for magnetic metals and some other magnets set the film's thinning and inner displacements and each slab's far face, which DFT holds as they are. r²SCAN+rVV10 in our DFT code (PAW, 480 eV, dipole correction) relaxed up to 6 Å on each side of the interface, and the same atoms of each slab alone, for up to three pairs of endings. The values are those of the pair with the highest work of separation less the cost of its two cuts, which is the potential's less what the bare slabs gain in DFT. Band edges are those of the unstrained bulk crystals in HSE06, plus any spin–orbit shift from r²SCAN in VASP, lined up by the atoms' potentials in each slab's middle, and followed to the interface along any field there.", "check_against_measurements": {"summary": "The valence offsets were compared with published measurements on 103 pairs, whatever face was measured, and the conduction offsets on 40, many of them derived from measured gaps. They were 0.91 and 0.93 eV off (root mean square). Half of the valence offsets were within 0.38 eV, but 19 missed by over 1 eV, and the worst by 3.9 eV. Sorted afterwards, those with a face that is said to be made neutral by a partly filled plane, or with a warning of a field, did no better than predicting no change, and those with a gap of over 6 eV were about 1.2 eV off. The work and the dipole are unchecked. About a fifth of the library was added after this comparison: most of its magnets, ordered alloys and semimetals, every crystal of over 24 atoms, and those with Pr, Nd or a noble gas.", "properties": {"valence offset": {"bar": "missed, with a mean error in a change of 0.92 eV, against a bar of 0.35 and 1.76 for predicting no change", "least_change_taken_as_resolved": "0.95 eV"}, "conduction offset": {"bar": "missed, with a mean error in a change of 0.70 eV, against a bar of 0.35 and 1.42 for predicting no change", "least_change_taken_as_resolved": "0.95 eV"}}}, "warnings": ["Nothing tests how far the two crystals would react in time, or whether this interface could be grown. Other faces, endings or oxygen contents can give very different values."], "caution": "Some of these results are doubtful; see the notes after them.", "substrate": {"formula": "CaAl4O7", "space_group": "C2/c", "lattice_lengths_A": [12.825, 8.862, 5.441], "face": "(100)", "cells_in_the_ending": 1, "outer_planes_before_relaxing": "CaO, Al₂O₄ at 1.4 Å, Al₂ at 2.0 Å, O₂ at 2.4 Å (the cut goes through a plane of Ca₂O₂, and leaves it partly filled, with CaO)", "on_the_relaxed_bare_face": "each element's outermost atom lies at a depth of 0.0 Å for O, 0.4 Å for Ca and 1.1 Å for Al", "hse06_gap_eV": 5.88, "r2scan_rvv10_gap_without_spin_orbit_coupling_eV": 4.73, "spin_orbit_coupling_included": false, "bare_ionisation_energy_eV": 6.99, "bare_electron_affinity_eV": 1.11}, "film": {"formula": "MgF2", "space_group": "P4_2/mnm", "lattice_lengths_A": [4.586, 4.586, 3.027], "face": "(101)", "cells_in_the_ending": 1, "outer_planes_before_relaxing": "F₂, Mg₂ at 0.8 Å, F₂ at 1.5 Å, F₂ at 2.5 Å", "on_the_relaxed_bare_face": "each element's outermost atom lies at a depth of 0.0 Å for F and 0.8 Å for Mg", "note": "The lattice lengths are the unstrained crystal's, and the bare levels the strained film's.", "hse06_gap_eV": 9.63, "r2scan_rvv10_gap_without_spin_orbit_coupling_eV": 8.14, "spin_orbit_coupling_included": false, "bare_ionisation_energy_eV": 10.77, "bare_electron_affinity_eV": 1.14}, "fit": "2 cells of MgF₂(101) on 1 of CaAl₄O₇(100), with [10-1] along [001], in 48.2 Å² and 168 atoms; the film is strained by −1.0% and −3.4% in the plane and +1.9% along its normal", "values": {"valence_offset_eV": -2.35, "conduction_offset_eV": 1.4, "work_of_separation_J_per_m2": 0.94, "shortest_distance_across_A": 1.85, "interface_dipole_eV": 1.44, "alignment": "straddling (type I), with the lower conduction edge in CaAl₄O₇ and the higher valence edge in CaAl₄O₇"}, "standard_errors": {}, "definitions": {"valence_offset_eV": "The film's valence edge less the substrate's.", "conduction_offset_eV": "The film's conduction edge less the substrate's.", "work_of_separation_J_per_m2": "The energy to part the interface into two relaxed slabs, with the film still strained.", "shortest_distance_across_A": "The shortest distance between an atom of the substrate and one of the film.", "interface_dipole_eV": "How far joining raises the film's levels against the substrate's, from where a common vacuum level puts them."}, "search": ["the learned potential PET-MAD, with D3's dispersion, relaxed 32 placings, and has a work of separation of 1.02 J/m² for this one", "CaAl₄O₇ ends, before relaxing and in one cell of its face, in CaO, Al₂O₄ at 1.4 Å, Al₂ at 2.0 Å, O₂ at 2.4 Å (the cut goes through a plane of Ca₂O₂, and leaves it partly filled, with CaO)", "MgF₂ ends, before relaxing and in one cell of its face, in F₂, Mg₂ at 0.8 Å, F₂ at 1.5 Å, F₂ at 2.5 Å"], "other_endings": [], "bonding": "shortest distance across 1.85 Å (F–Al, the film's atom first); contacts within 1.17 times their covalent radii and 0.7 Å of both atoms' shortest: F–Al 2.1 per nm² at 1.85 Å, Mg–O 6.2 per nm² at 1.96–2.21 Å, F–Ca 2.1 per nm² at 2.24 Å", "structure": {"cell_A": [[5.441, 0.0, 0.0], [0.0, 8.862, 0.0], [0.0, 0.0, 51.2]], "symbols": "Ca O O O O O Al Al Al Al O O O O Al Al Al Al O O O O Ca Ca O O O O O O Al Al Al Al O O O O Al Al Al Al O O O O Ca Ca O O O O O O Al Al Al Al O O O O Al Al Al Al O O O O Ca O F F Mg Mg F F F F Mg Mg F F F F Mg Mg F F F F Mg Mg F F F F Mg Mg F F F F Mg Mg F F F F Mg Mg F F F F Mg Mg F F F F Mg Mg F F F F Mg Mg F F F F Mg Mg F F F F Mg Mg F F F F Mg Mg F F F F Mg Mg F F F F Mg Mg F F F F Mg Mg F F", "substrate_atoms": 72, "positions_from_the_learned_potential_A": [[4.06, 6.54, 6.98], [3.19, 8.64, 6.57], [0.12, 5.06, 7.62], [3.0, 4.48, 7.39], [2.23, 6.87, 8.26], [4.98, 2.26, 7.45], [1.89, 8.49, 7.83], [4.22, 0.77, 7.64], [1.7, 5.21, 8.25], [4.45, 3.76, 8.04], [0.09, 8.49, 8.29], [2.78, 0.88, 8.72], [1.53, 4.71, 9.93], [4.25, 3.86, 9.88], [0.11, 8.08, 10.18], [2.83, 0.8, 10.46], [5.41, 4.89, 10.79], [2.74, 3.84, 10.86], [4.89, 6.55, 10.68], [2.26, 2.24, 11.18], [1.69, 8.39, 10.86], [4.46, 0.39, 10.9], [0.4, 1.71, 12.31], [3.12, 7.16, 12.31], [0.4, 4.14, 12.31], [3.12, 4.72, 12.31], [1.82, 0.47, 13.72], [4.54, 8.4, 13.72], [4.12, 2.26, 13.77], [1.4, 6.6, 13.77], [3.6, 3.91, 13.79], [0.88, 4.95, 13.79], [3.44, 0.77, 14.32], [0.72, 8.1, 14.32], [2.04, 3.93, 14.68], [4.76, 4.94, 14.68], [3.33, 0.5, 16.09], [0.61, 8.36, 16.09], [1.93, 3.66, 16.45], [4.65, 5.2, 16.45], [1.76, 0.52, 16.98], [4.48, 8.34, 16.98], [1.25, 2.17, 17.0], [3.97, 6.69, 17.0], [3.54, 3.96, 17.04], [0.82, 4.9, 17.04], [2.24, 6.14, 18.46], [4.96, 2.73, 18.46], [2.24, 8.57, 18.46], [4.96, 0.29, 18.46], [3.66, 4.93, 19.87], [0.93, 4.1, 19.83], [0.5, 6.81, 20.27], [3.14, 2.24, 19.65], [5.36, 8.45, 20.03], [2.63, 0.63, 19.88], [5.23, 5.22, 20.55], [2.54, 3.67, 20.37], [3.78, 8.61, 20.85], [1.1, 0.71, 20.82], [5.28, 4.76, 22.31], [2.56, 3.59, 22.13], [3.7, 8.17, 22.6], [0.96, 0.85, 22.63], [3.54, 4.82, 23.09], [1.08, 3.72, 23.17], [3.35, 6.47, 22.5], [0.24, 2.22, 23.38], [5.32, 8.45, 22.97], [2.43, 0.23, 23.36], [1.15, 6.72, 22.96], [1.96, 4.95, 24.07], [3.01, 1.36, 44.63], [0.29, 0.84, 44.63], [1.83, 0.11, 43.81], [4.54, 2.08, 43.81], [0.72, 3.07, 43.1], [3.44, 3.56, 43.1], [4.64, 1.33, 42.0], [1.92, 0.87, 42.0], [3.5, 8.83, 41.26], [0.78, 2.23, 41.26], [2.34, 3.09, 40.45], [5.06, 3.54, 40.46], [0.83, 1.32, 39.47], [3.55, 0.88, 39.47], [5.12, 8.85, 38.67], [2.4, 2.21, 38.67], [3.97, 3.09, 37.87], [1.24, 3.54, 37.87], [2.48, 1.32, 36.89], [5.2, 0.88, 36.89], [1.33, 8.85, 36.1], [4.05, 2.21, 36.1], [0.18, 3.09, 35.3], [2.89, 3.54, 35.3], [4.13, 1.32, 34.32], [1.41, 0.88, 34.32], [2.98, 8.85, 33.52], [0.26, 2.21, 33.52], [1.83, 3.09, 32.72], [4.54, 3.54, 32.72], [0.34, 1.32, 31.75], [3.06, 0.88, 31.74], [4.63, 8.85, 30.95], [1.91, 2.21, 30.95], [3.49, 3.07, 30.13], [0.73, 3.51, 30.15], [2.0, 1.35, 29.11], [4.71, 0.89, 29.13], [0.86, 0.02, 28.33], [3.57, 2.18, 28.28], [5.11, 3.04, 27.41], [2.42, 3.58, 27.67], [3.62, 1.38, 26.25], [0.79, 0.72, 26.41], [2.44, 8.8, 25.54], [5.27, 2.19, 25.52], [1.61, 2.85, 25.31], [4.28, 4.14, 24.65], [3.01, 5.79, 44.63], [0.29, 5.27, 44.63], [1.83, 4.55, 43.81], [4.54, 6.51, 43.81], [0.72, 7.5, 43.1], [3.44, 7.99, 43.1], [4.64, 5.76, 42.0], [1.92, 5.3, 42.0], [3.5, 4.4, 41.26], [0.78, 6.66, 41.26], [2.34, 7.52, 40.45], [5.06, 7.97, 40.46], [0.83, 5.75, 39.47], [3.55, 5.31, 39.47], [5.12, 4.42, 38.67], [2.4, 6.64, 38.67], [3.97, 7.53, 37.87], [1.24, 7.97, 37.87], [2.48, 5.75, 36.89], [5.2, 5.31, 36.89], [1.33, 4.42, 36.1], [4.05, 6.64, 36.1], [0.18, 7.53, 35.3], [2.89, 7.97, 35.3], [4.13, 5.75, 34.32], [1.41, 5.31, 34.32], [2.98, 4.42, 33.52], [0.26, 6.64, 33.52], [1.83, 7.53, 32.72], [4.54, 7.97, 32.72], [0.34, 5.75, 31.75], [3.06, 5.31, 31.74], [4.63, 4.42, 30.95], [1.91, 6.64, 30.95], [3.46, 7.53, 30.17], [0.78, 8.01, 30.15], [1.91, 5.76, 29.18], [4.65, 5.28, 29.17], [0.77, 4.36, 28.39], [3.47, 6.65, 28.43], [5.08, 7.53, 27.75], [2.43, 8.02, 27.52], [3.61, 5.71, 26.71], [0.82, 5.27, 26.66], [2.43, 4.46, 25.9], [5.16, 6.7, 26.05], [1.21, 7.34, 25.13], [3.91, 7.66, 25.03]], "relaxed_positions_A": [[4.06, 6.54, 6.98], [3.19, 8.64, 6.57], [0.12, 5.06, 7.62], [3.0, 4.48, 7.39], [2.23, 6.87, 8.26], [4.98, 2.26, 7.45], [1.89, 8.49, 7.83], [4.22, 0.77, 7.64], [1.7, 5.21, 8.25], [4.45, 3.76, 8.04], [0.09, 8.49, 8.29], [2.78, 0.88, 8.72], [1.53, 4.71, 9.93], [4.25, 3.86, 9.88], [0.11, 8.08, 10.18], [2.83, 0.8, 10.46], [5.41, 4.89, 10.79], [2.74, 3.84, 10.86], [4.89, 6.55, 10.68], [2.26, 2.24, 11.18], [1.69, 8.39, 10.86], [4.46, 0.39, 10.9], [0.4, 1.71, 12.31], [3.12, 7.16, 12.31], [0.4, 4.14, 12.31], [3.12, 4.72, 12.31], [1.82, 0.47, 13.72], [4.54, 8.4, 13.72], [4.12, 2.26, 13.77], [1.4, 6.6, 13.77], [3.6, 3.91, 13.79], [0.88, 4.95, 13.79], [3.44, 0.77, 14.32], [0.72, 8.1, 14.32], [2.04, 3.93, 14.68], [4.76, 4.94, 14.68], [3.33, 0.5, 16.09], [0.61, 8.36, 16.09], [1.93, 3.66, 16.45], [4.65, 5.2, 16.45], [1.76, 0.52, 16.98], [4.48, 8.34, 16.98], [1.25, 2.17, 17.0], [3.97, 6.69, 17.0], [3.54, 3.96, 17.04], [0.82, 4.9, 17.04], [2.24, 6.14, 18.46], [4.96, 2.73, 18.46], [2.24, 8.57, 18.46], [4.96, 0.29, 18.46], [3.66, 4.94, 19.86], [0.93, 4.1, 19.82], [0.5, 6.81, 20.26], [3.14, 2.24, 19.65], [5.35, 8.45, 20.03], [2.62, 0.63, 19.88], [5.23, 5.22, 20.54], [2.54, 3.67, 20.36], [3.77, 8.6, 20.84], [1.09, 0.72, 20.82], [5.26, 4.76, 22.3], [2.55, 3.6, 22.12], [3.7, 8.18, 22.6], [0.96, 0.86, 22.63], [3.53, 4.83, 23.09], [1.06, 3.73, 23.15], [3.34, 6.48, 22.53], [0.25, 2.23, 23.39], [5.32, 8.45, 22.96], [2.43, 0.24, 23.36], [1.15, 6.72, 22.98], [1.94, 4.94, 24.07], [3.01, 1.36, 44.65], [0.29, 0.83, 44.65], [1.83, 0.11, 43.83], [4.55, 2.07, 43.83], [0.72, 3.06, 43.13], [3.44, 3.55, 43.12], [4.65, 1.32, 42.02], [1.93, 0.86, 42.02], [3.5, 8.83, 41.28], [0.78, 2.22, 41.28], [2.34, 3.08, 40.48], [5.07, 3.54, 40.48], [0.83, 1.31, 39.49], [3.55, 0.87, 39.49], [5.12, 8.85, 38.69], [2.4, 2.2, 38.69], [3.97, 3.09, 37.89], [1.25, 3.53, 37.89], [2.48, 1.31, 36.92], [5.21, 0.87, 36.91], [1.33, 8.85, 36.12], [4.05, 2.2, 36.12], [0.18, 3.09, 35.32], [2.9, 3.53, 35.32], [4.13, 1.31, 34.34], [1.41, 0.87, 34.34], [2.98, 8.85, 33.54], [0.26, 2.2, 33.54], [1.83, 3.09, 32.74], [4.55, 3.53, 32.75], [0.34, 1.31, 31.77], [3.07, 0.87, 31.77], [4.63, 8.85, 30.97], [1.91, 2.2, 30.97], [3.49, 3.06, 30.15], [0.73, 3.5, 30.17], [2.0, 1.34, 29.13], [4.72, 0.88, 29.15], [0.86, 0.02, 28.34], [3.57, 2.17, 28.29], [5.11, 3.04, 27.43], [2.43, 3.58, 27.69], [3.63, 1.38, 26.27], [0.79, 0.7, 26.42], [2.45, 8.81, 25.55], [5.29, 2.18, 25.54], [1.63, 2.83, 25.35], [4.28, 4.17, 24.65], [3.01, 5.79, 44.65], [0.29, 5.26, 44.65], [1.83, 4.54, 43.83], [4.55, 6.5, 43.83], [0.72, 7.49, 43.13], [3.44, 7.98, 43.12], [4.65, 5.75, 42.02], [1.93, 5.29, 42.02], [3.5, 4.4, 41.28], [0.78, 6.65, 41.28], [2.34, 7.51, 40.48], [5.07, 7.97, 40.48], [0.83, 5.74, 39.49], [3.55, 5.3, 39.49], [5.12, 4.42, 38.69], [2.4, 6.63, 38.69], [3.97, 7.52, 37.89], [1.25, 7.96, 37.89], [2.48, 5.74, 36.92], [5.21, 5.3, 36.91], [1.33, 4.42, 36.12], [4.05, 6.63, 36.12], [0.18, 7.52, 35.32], [2.9, 7.96, 35.32], [4.13, 5.74, 34.34], [1.41, 5.3, 34.34], [2.98, 4.42, 33.54], [0.26, 6.63, 33.54], [1.83, 7.52, 32.74], [4.55, 7.96, 32.75], [0.34, 5.74, 31.77], [3.07, 5.3, 31.77], [4.63, 4.42, 30.97], [1.91, 6.63, 30.97], [3.46, 7.52, 30.19], [0.78, 8.0, 30.17], [1.91, 5.76, 29.2], [4.66, 5.27, 29.19], [0.78, 4.36, 28.4], [3.48, 6.64, 28.44], [5.09, 7.51, 27.76], [2.43, 8.02, 27.54], [3.62, 5.71, 26.72], [0.83, 5.27, 26.68], [2.44, 4.46, 25.9], [5.16, 6.7, 26.06], [1.22, 7.33, 25.13], [3.92, 7.68, 25.06]], "largest_force_eV_per_A": 0.027}, "notes_on_the_results": {"warnings": ["CaAl₄O₇'s bare levels, and so the dipole, are those of its partly filled plane, and may be far from a real surface's. So may the line-up, where the crystals hardly bond.", "The joined cell has rearranged, moving an atom of Ca in CaAl₄O₇ by 1.7 Å, and another search could end elsewhere."]}, "run_times": ["structure search with the learned potential PET-MAD and D3 (168 atoms): 444 s on 16 vCPUs (AMD EPYC).", "r²SCAN+rVV10 potentials and edges of a bulk crystal in our DFT code, 2 runs (6 to 24 atoms): 3 to 5 s each on 16 vCPUs (AMD EPYC).", "HSE06 band edges of a bulk crystal in our DFT code, 2 runs (6 to 24 atoms): 5 to 12 s each on 16 vCPUs (AMD EPYC, Intel Xeon).", "r²SCAN+rVV10 relaxation of a slab in our DFT code, 3 runs (72 to 168 atoms): 53 to 163 s each on 16 vCPUs (AMD EPYC).", "r²SCAN+rVV10 single point of a slab in our DFT code, 3 runs (72 to 168 atoms): 28 to 166 s each on 16 vCPUs (AMD EPYC)."]}